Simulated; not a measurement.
{"formula": "V3Ir5", "space_group": "Amm2", "property": "magnetic ground state among collinear orders", "method": {"name": "r²SCAN", "program": "dft", "known_error": "On metals of V to Ni other than oxides and halides in our tests, it told rightly whether a magnet has a net moment or is an antiferromagnet in 82 of 96, made strong magnets' net moments 14% too large on average, and gave moments to 13 of 22 that have no magnetic order. Its competing phases and elements may have used any of our builds. Put on one zero, their energies agreed within 0.13 meV per atom in nine of ten, but about one magnetic run in fifty ended in another state."}, "notes": ["The moments are spins alone, and a site's is that within a sphere whose radius is about 0.4 of its atom's shortest bond.", "A label such as V1 counts that element's sites, in the structure's order.", "The values with spin–orbit coupling rest on a further run, with no atom moved and the spins started along c. All the others leave it out.", "Plain r²SCAN's moments in the antiferromagnetic metals that we tested were about right where the measured ones are large, but 1 to 2 μB too high where those are about 2 μB or less. Plain r²SCAN also gives moments, small or large, to many metals that have no magnetic order."], "caution": "Some of these results are doubtful; see the notes after them.", "structure": {"cell": {"a": 4.335, "b": 5.442, "c": 9.339}, "sites": [["V", "2a", 0, 0, 0], ["V", "2a", 0, 0, 0.4946], ["V", "2b", 0.5, 0, 0.6704], ["Ir", "2b", 0.5, 0, 0.1648], ["Ir", "4d", 0, 0.2506, 0.7417], ["Ir", "4e", 0.5, 0.2511, 0.4186]], "relaxed_in": "r²SCAN", "starting_structure": "a guess, made by putting other elements into another crystal's structure, and relaxing or resizing it with learned potentials"}, "values": {"magnetic_order": "antiferromagnetic", "kind_of_order_is_decided_in_this_method": true, "net_moment_μB_per_formula_unit": 0.0, "site_moments_μB": {"V1": [0.03, -0.03], "V2": [0.98, -0.98], "V3": [0.61, -0.61], "Ir2": [0.06, -0.06, 0.02, -0.02], "Ir3": [0.05, -0.05, 0.02, -0.02]}, "with_spin_orbit": {"sizes_of_spin_moments_μB": {"V": {"from": 0.03, "to": 0.97}}}, "without_it_on_the_same_k_points": {"sizes_of_spin_moments_μB": {"V": {"from": 0.03, "to": 0.99}}}, "list_of_orders": [{"order": "the ground state's order (spins opposed in none of the V2–V2 pairs at 4.33 Å, half of the V2–V3 pairs at 4.61 Å, half of the V2–V2 pairs at 5.41 Å and all at 5.45 Å)", "energy_meV_per_magnetic_atom": -15.9}, {"order": "spins opposed in all of the V2–V2 pairs at 4.33 Å, half at 5.41 Å and all at 5.45 Å (1.2 μB on only half of the V)", "energy_meV_per_magnetic_atom": -12.9}, {"order": "spins opposed in none of the V2–V2 pairs at 4.33 Å, all of the V2–V3 pairs at 4.61 Å, all of the V2–V2 pairs at 5.41 Å and none at 5.45 Å", "energy_meV_per_magnetic_atom": -1.7}, {"order": "parallel spins", "energy_meV_per_magnetic_atom": 0}]}, "ground_state": {"method": "r²SCAN", "program": "dft", "energy_above_hull_meV_per_atom": 27}, "notes_on_the_results": {"notes": ["By their coarse meshes of k-points, the list's energies can be several meV off.", "Spins are parallel out to 4.33 Å, and opposed in half of the V2–V3 pairs at 4.61 Å and in half of the V2–V2 pairs at 5.40 Å.", "This is the lowest state found from 11 collinear starts. The list's distances and energies, per magnetic atom, are from rougher runs with fewer k-points, on the structure relaxed from parallel spins. With the two compared states relaxed and with the full k-points, this state lies 16.2 meV per magnetic atom below parallel spins. The list leaves out further states, from +9.5 up. The atoms that count as magnetic here are 2/3 of the V."]}}